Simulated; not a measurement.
{"material": "P4/mmm TiAlN₂(001) [rock salt (100)] on Fm-3m PbF₂(111)", "family": "metals on semiconductors and insulators", "design": {"substrate": "PbF2", "film": "TiAlN2", "fit": 1}, "method": "One abrupt interface between two stoichiometric slabs in vacuum, at 0 K, with the film strained to the substrate. Indices are on the axes of each space group's standard setting. Each crystal was relaxed beforehand in r²SCAN+rVV10 in VASP. The learned potential PET-MAD ranked its faces and endings, and with D3 chose the arrangement, and but for magnetic metals and some other magnets set the film's thinning and inner displacements and each slab's far face, which DFT holds as they are. r²SCAN+rVV10 in our DFT code (PAW, 480 eV, dipole correction) relaxed up to 6 Å on each side of the interface, and the same atoms of each slab alone, for up to three pairs of endings. The values are those of the pair with the highest work of separation less the cost of its two cuts, which is the potential's less what the bare slabs gain in DFT. Band edges are those of the unstrained bulk crystals in HSE06, plus any spin–orbit shift, lined up by the atoms' potentials in each slab's middle, and followed to the interface along any field there. The spin–orbit shifts of PbF₂ are HSE06's own, on that build. They're how far the whole zone's edges move, against the mean potential, when the coupling is turned on.", "check_against_measurements": {"summary": "The barriers were compared with published measurements on 249 pairs, whatever face was measured and with a pair's two barriers related by its measured gap, and were 0.45 eV off for electrons and 0.53 for holes (root mean square), with the largest misses on wide gaps. Their differences between two substrates under one metal beat predicting none, though for electrons only narrowly without the gaps of over 5 eV, but those between two metals on one substrate didn't: they were 0.44 eV off against 0.38, though 70% of those measured at 0.2 eV or more had the right sign. The works were compared with those of 62 pairs, mostly from liquid drops on ceramics or glass and then raised by 28% (the median by which the solid metals' calculated surface energies exceed their liquids' measured surface tensions), and were 0.76 J/m² too high on average, most of all on nitrides, SiC and diamond, and their differences were worse than predicting none (1.04 against 0.54 J/m²). The dipole is unchecked. Where two metals' barriers were calculated to differ by 0.65 eV or more, the measured difference was typically a third of that, so a ranking of metals is the calculation's, and may not hold in real contacts. The 25 electron barriers that were calculated at 0.6 eV or less, with 1.5 eV or more for holes, were 0.5 eV too low on average. About a fifth of the library was added after this comparison: most of its magnets, ordered alloys and semimetals, every crystal of over 24 atoms, and those with Pr, Nd or a noble gas. Eleven electron barriers with those metals, seven of them Cr's, were then 0.77 eV off, or 0.43 without Cr on BN, which was 2.2 eV too low. Three more were stopped unfinished.", "properties": {"electron barrier": {"bar": "missed, with an error in a change of substrate of 0.63 eV, against a bar of 0.40 and 1.31 for predicting no change", "least_change_taken_as_resolved": "0.65 eV"}, "hole barrier": {"bar": "missed, with an error in a change of substrate of 0.80 eV, against a bar of 0.40 and 1.71 for predicting no change", "least_change_taken_as_resolved": "0.8 eV"}}, "failed": {"a barrier's change between two metals on one substrate": "an error of 0.44 eV, against a bar of 0.40 and 0.38 for predicting no change", "work of separation": "an error in a change of 1.04 J/m², against a bar of 0.45 and 0.54 for predicting no change"}}, "known_limit": "Against measurements of liquid metals on crystals with a gap, this method's works of separation did worse than predicting no change. They are those of ideal, clean faces, and can be many times the measured ones, above all on diamond, SiC and nitrides. Our DFT code often warns that a k-mesh, which is shifted off Γ, lacks the crystal's symmetry. For 107 bulk crystals with that warning, the HSE06 gaps were within 0.1 eV of VASP's. Its effect on the slabs is untested.", "warnings": ["Under this face, TiAlN₂'s ordered cell has planes with unlike shares of Al and Ti, where a random alloy's are alike. So its bare levels and the values belong to this ordering and ending, and needn't be the alloy's.", "TiAlN₂ is a small ordered cell, which stands for a crystal whose mixed atoms are usually disordered.", "Nothing tests how far the two crystals would react in time, or whether this interface could be grown. Other faces, endings or oxygen contents can give very different values."], "caution": "Some of these results are doubtful; see the notes after them.", "substrate": {"formula": "PbF2", "space_group": "Fm-3m", "lattice_lengths_A": [5.894, 5.894, 5.894], "face": "(111)", "cells_in_the_ending": 1, "outer_planes_before_relaxing": "F, Pb at 0.9 Å, F at 1.7 Å", "on_the_relaxed_bare_face": "each element's outermost atom lies at a depth of 0.0 Å for F and 0.6 Å for Pb", "hse06_gap_eV": 5.32, "r2scan_rvv10_gap_without_spin_orbit_coupling_eV": 4.88, "spin_orbit_coupling_included": true, "bare_ionisation_energy_eV": 7.55, "bare_electron_affinity_eV": 2.22}, "film": {"formula": "TiAlN2", "space_group": "P4/mmm", "lattice_lengths_A": [2.923, 2.923, 4.207], "face": "(001)", "cells_in_the_ending": 1, "outer_planes_before_relaxing": "AlN, TiN at 2.1 Å", "on_the_relaxed_bare_face": "each element's outermost atom lies at a depth of 0.0 Å for N, 0.1 Å for Al and 2.1 Å for Ti", "note": "The lattice lengths are the unstrained crystal's, and the bare levels the strained film's.", "bare_work_function_eV": 2.8}, "fit": "5 cells of TiAlN₂(001) on 3 of PbF₂(111), with [110] along [10-1], in 45.1 Å² and 114 atoms; the film is strained by +4.8% and +0.8% in the plane and −1.5% along its normal", "values": {"electron_barrier_eV": 1.17, "hole_barrier_eV": 4.15, "work_of_separation_J_per_m2": 1.7, "shortest_distance_across_A": 1.71, "interface_dipole_eV": -0.59}, "standard_errors": {}, "definitions": {"electron_barrier_eV": "The substrate's conduction edge less the Fermi level.", "hole_barrier_eV": "The Fermi level less the substrate's valence edge.", "work_of_separation_J_per_m2": "The energy to part the interface into two relaxed slabs, with the film still strained.", "shortest_distance_across_A": "The shortest distance between an atom of the substrate and one of the film.", "interface_dipole_eV": "How far joining raises the film's levels against the substrate's, from where a common vacuum level puts them."}, "search": ["the learned potential PET-MAD, with D3's dispersion, relaxed 32 placings of 2 pairs of endings, and has a work of separation of 1.53 J/m² for this one", "PbF₂ ends, before relaxing and in one cell of its face, in F, Pb at 0.9 Å, F at 1.7 Å", "TiAlN₂ ends, before relaxing and in one cell of its face, in AlN, TiN at 2.1 Å", "TiAlN₂'s indices are on its ordered cell's axes, and its (001) is the (100) face of its parent rock salt"], "other_endings": ["in the same DFT with TiAlN₂ ending in TiN, AlN at 2.1 Å, which ranks 0.46 J/m² behind: electron barrier 0.87 eV, hole barrier 4.45 eV, dipole −1.33 eV and work of separation 1.24 J/m², with a bare work function of 1.77 eV for TiAlN₂ and Ti–F nearest across (its joined cell's furthest atom, of F, moved 1.39 Å; less sure, for a rearranged joined cell)"], "bonding": "shortest distance across 1.71 Å (Al–F, the film's atom first); contacts within 1.17 times their covalent radii and 0.7 Å of both atoms' shortest: Al–F 6.6 per nm² at 1.71–1.79 Å", "structure": {"cell_A": [[4.168, 0.0, 0.0], [-2.084, 10.827, 0.0], [0.0, 0.0, 44.8]], "symbols": "F Pb F F Pb F F Pb F F Pb F F Pb F F Pb F F Pb F F Pb F F Pb F F Pb F F Pb F F Pb F F Pb F F Pb F F Pb F F Pb F F Pb F F Pb F Ti N Al N Ti N Al N Ti N Al N Ti N Al N Ti N Al N Ti N Al N Ti N Al N Ti N Al N Ti N Al N Ti N Al N Ti N Al N Ti N Al N Ti N Al N Ti N Al N Ti N Al N", "substrate_atoms": 54, "positions_from_the_learned_potential_A": [[-0.0, 0.01, 7.02], [2.08, 1.21, 7.68], [-0.0, 2.41, 8.61], [2.09, 1.21, 10.14], [-0.0, 2.41, 11.07], [-0.0, 0.0, 11.94], [0.0, 2.41, 13.64], [4.17, 0.0, 14.49], [2.08, 1.2, 15.34], [4.17, 0.0, 17.04], [2.08, 1.2, 17.89], [0.0, 2.41, 18.75], [2.08, 1.2, 20.45], [-0.01, 2.49, 21.14], [2.1, 9.58, 23.03], [0.01, 2.7, 23.79], [0.0, 0.29, 24.64], [2.09, 0.82, 23.57], [2.08, 3.62, 7.02], [-0.01, 4.82, 7.68], [2.08, 6.02, 8.61], [0.0, 4.82, 10.14], [2.08, 6.02, 11.07], [2.08, 3.61, 11.94], [2.08, 6.02, 13.64], [2.08, 3.61, 14.49], [-0.0, 4.81, 15.34], [2.08, 3.61, 17.04], [0.0, 4.81, 17.89], [2.08, 6.02, 18.75], [0.0, 4.81, 20.45], [2.08, 6.05, 21.21], [2.09, 3.61, 22.08], [2.09, 5.79, 23.75], [2.09, 3.65, 24.54], [0.01, 5.03, 25.67], [-0.0, 7.22, 7.02], [2.08, 8.43, 7.68], [-0.0, 9.63, 8.61], [2.09, 8.42, 10.14], [-0.0, 9.63, 11.07], [-0.0, 7.22, 11.94], [0.0, 9.62, 13.64], [-0.0, 7.22, 14.49], [2.08, 8.42, 15.34], [-0.0, 7.22, 17.04], [2.08, 8.42, 17.89], [0.0, 9.62, 18.75], [2.08, 8.42, 20.45], [-0.01, 9.54, 21.23], [-0.0, 7.28, 21.96], [0.01, 9.67, 25.57], [0.0, 7.28, 24.76], [2.08, 7.28, 25.83], [0.0, 2.94, 37.75], [2.09, 2.94, 37.78], [2.09, 2.95, 35.77], [0.01, 2.94, 35.77], [0.01, 2.95, 33.73], [2.09, 2.95, 33.73], [2.09, 3.0, 31.7], [0.01, 2.98, 31.7], [0.01, 2.93, 29.71], [2.09, 2.92, 29.72], [2.09, 2.77, 27.74], [0.01, 2.75, 27.57], [0.0, 7.27, 37.75], [2.09, 7.28, 37.78], [2.09, 7.28, 35.77], [0.01, 7.27, 35.77], [0.01, 7.28, 33.73], [2.09, 7.28, 33.73], [2.09, 7.24, 31.63], [0.01, 7.26, 31.62], [0.01, 7.3, 29.46], [2.09, 7.3, 29.52], [2.09, 7.73, 27.54], [0.0, 7.62, 27.46], [2.09, 5.11, 37.75], [0.0, 5.11, 37.78], [0.01, 5.11, 35.77], [2.09, 5.11, 35.77], [2.09, 5.11, 33.73], [0.01, 5.11, 33.73], [0.01, 5.16, 31.63], [2.09, 5.14, 31.63], [2.09, 5.11, 29.46], [0.01, 5.1, 29.52], [0.01, 4.68, 27.45], [2.09, 4.7, 27.49], [2.09, 0.78, 37.75], [0.0, 0.78, 37.78], [0.01, 0.78, 35.77], [2.09, 0.78, 35.77], [2.09, 0.78, 33.73], [0.01, 0.78, 33.73], [0.01, 0.77, 31.73], [2.09, 0.77, 31.72], [2.09, 0.74, 29.73], [0.01, 0.78, 29.74], [0.01, 0.8, 27.75], [2.09, 0.82, 27.6], [2.09, 9.44, 37.75], [0.0, 9.44, 37.78], [0.01, 9.44, 35.77], [2.09, 9.44, 35.77], [2.09, 9.44, 33.73], [0.01, 9.44, 33.73], [0.01, 9.38, 31.69], [2.09, 9.41, 31.7], [2.09, 9.48, 29.68], [0.01, 9.46, 29.69], [0.01, 9.65, 27.44], [2.09, 9.66, 27.56]], "relaxed_positions_A": [[-0.0, 0.01, 7.02], [2.08, 1.21, 7.68], [-0.0, 2.41, 8.61], [2.09, 1.21, 10.14], [-0.0, 2.41, 11.07], [0.0, 0.0, 11.94], [0.0, 2.41, 13.64], [4.17, 0.0, 14.49], [2.08, 1.2, 15.34], [4.17, 0.0, 17.04], [2.08, 1.2, 17.89], [0.0, 2.41, 18.75], [2.08, 1.2, 20.45], [-0.0, 2.44, 21.32], [2.13, 8.56, 23.84], [0.01, 3.19, 23.64], [0.01, 0.18, 24.24], [2.1, 1.31, 23.74], [2.08, 3.62, 7.02], [-0.01, 4.82, 7.68], [2.08, 6.02, 8.61], [0.0, 4.82, 10.14], [2.08, 6.02, 11.07], [2.08, 3.61, 11.94], [2.08, 6.02, 13.64], [2.08, 3.61, 14.49], [0.0, 4.81, 15.34], [2.08, 3.61, 17.04], [0.0, 4.81, 17.89], [2.08, 6.02, 18.75], [0.0, 4.81, 20.45], [2.08, 6.04, 21.26], [2.09, 3.61, 22.02], [2.13, 5.72, 23.68], [2.1, 3.62, 24.58], [0.01, 4.96, 25.84], [-0.0, 7.22, 7.02], [2.08, 8.43, 7.68], [-0.0, 9.63, 8.61], [2.09, 8.42, 10.14], [-0.0, 9.63, 11.07], [0.0, 7.22, 11.94], [0.0, 9.62, 13.64], [0.0, 7.22, 14.49], [2.08, 8.42, 15.34], [0.0, 7.22, 17.04], [2.08, 8.42, 17.89], [0.0, 9.62, 18.75], [2.08, 8.42, 20.45], [-0.06, 9.68, 21.34], [0.0, 7.3, 22.04], [0.02, 9.56, 25.6], [-0.01, 7.28, 24.53], [2.1, 6.96, 26.01], [0.01, 2.81, 37.86], [2.1, 2.81, 37.89], [2.1, 2.82, 35.89], [0.02, 2.81, 35.89], [0.02, 2.82, 33.84], [2.1, 2.82, 33.84], [2.1, 2.86, 31.78], [0.02, 2.85, 31.8], [0.02, 2.69, 29.78], [2.1, 2.76, 29.81], [2.1, 2.61, 27.83], [0.02, 2.62, 27.68], [0.01, 7.14, 37.86], [2.1, 7.15, 37.89], [2.1, 7.15, 35.89], [0.02, 7.14, 35.89], [0.02, 7.15, 33.84], [2.1, 7.15, 33.84], [2.1, 7.13, 31.71], [0.02, 7.13, 31.73], [0.02, 7.15, 29.48], [2.1, 7.18, 29.61], [2.1, 7.63, 27.58], [0.02, 7.59, 27.66], [2.1, 4.98, 37.86], [0.01, 4.98, 37.89], [0.02, 4.98, 35.89], [2.1, 4.98, 35.89], [2.1, 4.98, 33.84], [0.02, 4.98, 33.84], [0.02, 5.02, 31.71], [2.1, 5.0, 31.72], [2.1, 5.01, 29.5], [0.02, 4.96, 29.62], [0.02, 4.52, 27.52], [2.1, 4.53, 27.66], [2.1, 0.65, 37.86], [0.01, 0.65, 37.89], [0.02, 0.65, 35.89], [2.1, 0.65, 35.89], [2.1, 0.65, 33.84], [0.02, 0.65, 33.84], [0.02, 0.63, 31.84], [2.1, 0.66, 31.83], [2.1, 0.59, 29.78], [0.02, 0.64, 29.87], [0.02, 0.67, 27.34], [2.1, 0.69, 27.65], [2.1, 9.31, 37.86], [0.01, 9.31, 37.89], [0.02, 9.31, 35.89], [2.1, 9.31, 35.89], [2.1, 9.31, 33.84], [0.02, 9.31, 33.84], [0.02, 9.24, 31.78], [2.1, 9.27, 31.8], [2.1, 9.45, 29.72], [0.02, 9.35, 29.83], [0.02, 9.56, 27.39], [2.1, 9.54, 27.65]], "largest_force_eV_per_A": 0.095}, "notes_on_the_results": {"warnings": ["The joined cell has rearranged, moving an atom of F in PbF₂ by 2.8 Å, and another search could end elsewhere.", "The comparison with measurements had no search of the whole zone, and took every spin–orbit shift from r²SCAN, so it doesn't test how the edges of PbF₂ are found here."]}, "run_times": ["structure search with the learned potential PET-MAD and D3 (114 atoms): 236 s on 16 vCPUs (Intel Xeon).", "r²SCAN+rVV10 potentials and edges of a bulk crystal in our DFT code (3 atoms): 5 s on 16 vCPUs (AMD EPYC).", "HSE06 band edges of a bulk crystal in our DFT code (3 atoms): 6 s on 16 vCPUs (AMD EPYC).", "r²SCAN+rVV10 relaxation of a slab in our DFT code, 6 runs (54 to 114 atoms): 51 to 705 s each on 16 vCPUs (AMD EPYC, Intel Xeon).", "r²SCAN+rVV10 single point of a slab in our DFT code, 5 runs (54 to 114 atoms): 49 to 261 s each on 16 vCPUs (AMD EPYC).", "HSE06 band edges of PbF₂, at listed points and over the zone, in our DFT code (3 atoms): 8 s on 16 vCPUs (AMD EPYC).", "HSE06 band edges of PbF₂ over the zone, without and with spin–orbit coupling, each started from r²SCAN, in our DFT code (3 atoms): 28 s on 16 vCPUs (Intel Xeon)."]}